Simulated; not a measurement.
{"formula": "Li8Ta2O9", "space_group": "P-1", "property": "band gap", "method": {"name": "HSE06, without phonons or spin–orbit coupling, but for the values that name the coupling", "program": "dft"}, "notes": ["The change that spin–orbit coupling makes to the gap is from HSE06 made self-consistent with it.", "Coordinates of k are in the reciprocal axes of the conventional cell."], "structure": {"cell": {"a": 5.846, "b": 8.753, "c": 15.172, "alpha": 87.21, "beta": 79.21, "gamma": 70.63}, "sites": [["Li", "2i", 0.0259, 0.1259, 0.0415], ["Li", "2i", 0.0695, 0.6217, 0.4637], ["Li", "2i", 0.0909, 0.878, 0.7354], ["Li", "2i", 0.0976, 0.4095, 0.1404], ["Li", "2i", 0.1726, 0.6242, 0.237], ["Li", "2i", 0.1753, 0.8704, 0.5369], ["Li", "2i", 0.2061, 0.3729, 0.9603], ["Li", "2i", 0.242, 0.9095, 0.3479], ["Li", "2i", 0.287, 0.6269, 0.0493], ["Li", "2i", 0.2897, 0.3757, 0.764], ["Li", "2i", 0.3292, 0.1295, 0.4459], ["Li", "2i", 0.3716, 0.8388, 0.1587], ["Li", "2i", 0.4188, 0.379, 0.5219], ["Li", "2i", 0.4405, 0.877, 0.9794], ["Li", "2i", 0.4481, 0.1237, 0.2623], ["Li", "2i", 0.4727, 0.6602, 0.6468], ["Ta", "2i", 0.0077, 0.375, 0.3487], ["Ta", "2i", 0.1403, 0.1231, 0.8558], ["Ta", "2i", 0.2427, 0.129, 0.6391], ["Ta", "2i", 0.391, 0.6254, 0.8543], ["O", "2i", 0.0223, 0.355, 0.857], ["O", "2i", 0.0361, 0.1384, 0.5549], ["O", "2i", 0.0408, 0.874, 0.2524], ["O", "2i", 0.1021, 0.3766, 0.6591], ["O", "2i", 0.1005, 0.6351, 0.9401], ["O", "2i", 0.1304, 0.1434, 0.3433], ["O", "2i", 0.1459, 0.8889, 0.0632], ["O", "2i", 0.194, 0.6238, 0.7496], ["O", "2i", 0.205, 0.3852, 0.4359], ["O", "2i", 0.2641, 0.8733, 0.8414], ["O", "2i", 0.277, 0.6128, 0.5605], ["O", "2i", 0.3088, 0.3724, 0.247], ["O", "2i", 0.3413, 0.1117, 0.9426], ["O", "2i", 0.3591, 0.8968, 0.6425], ["O", "2i", 0.4217, 0.1255, 0.7501], ["O", "2i", 0.4231, 0.3627, 0.0569], ["O", "2i", 0.4753, 0.8556, 0.441], ["O", "2i", 0.4886, 0.6056, 0.1559]], "relaxed_in": "r²SCAN", "starting_structure": "a guess, made by putting other elements into another crystal's structure, and relaxing or resizing it with learned potentials"}, "values": {"band_gap_eV": 5.59, "gap_type": "indirect, but nearly direct", "valence_top_at": "zone-boundary point k = (0, 0, 0.5)", "conduction_bottom_at": "Γ", "least_direct_gap_eV": 5.6, "least_direct_gap_at": "Γ", "band_gap_with_spin_orbit_eV": 5.57, "gap_type_with_spin_orbit": "direct, or nearly so", "least_direct_gap_with_spin_orbit_eV": 5.57}, "ground_state": {"method": "r²SCAN", "program": "dft", "energy_above_hull_meV_per_atom": 0, "band_gap_eV": 4.51, "band_gap_with_spin_orbit_eV": 4.48, "magnetic_order": "none"}, "notes_on_the_results": {"notes": ["At their nearest, the two edges' k-points lie 0.21 Å⁻¹ apart."], "on_the_method": {"known_error": "In our tests on 35 oxides of early transition metals to which it gave over 4 eV, HSE06's gap was always wider than the measured one, mostly an edge of absorption, by 1.0 eV on average."}}, "run_times": {"this_property": ["HSE06 single point with band energies (76 atoms, 12 k-points, bands at 9 k-points): 80 s on 32 vCPUs (AMD EPYC).", "HSE06 single point with band energies (76 atoms, 6 k-points, bands at 2 k-points): 64 s on 16 vCPUs (AMD EPYC).", "HSE06+SOC single point with band energies (76 atoms, 6 k-points, bands at 2 k-points): 13 min on 32 vCPUs (Intel Xeon).", "Together these used 7.8 vCPU-hours."]}}